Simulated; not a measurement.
{"reaction": "Sc(Me-amd)3 + H → Sc(CH3NC(CH2)NCH3)(Me-amd)2 + H2", "what": "Abstraction in the gas: H takes H from C.", "abbreviations": {"Me-amd": "N,N'-dimethylacetamidinate, C4H9N2"}, "about": "One reaction of two uncharged molecules in the gas. The first is a precursor for atomic layer or chemical vapour deposition, a fragment of one or the product of its earlier exchanges, and the other a co-reactant, etchant, by-product or radical that it may meet. Such reactions run where doses overlap, and are only analogues of those on a surface. The reaction was listed by rule, so the same pair may react faster in another way, and its molecules may never have been made. Each is taken as a monomer, though some, such as BH3 and many of Al's, dimerise. Formulas show which atoms are joined, and no multiple bonds.", "method": {"program": "PySCF 2.15.1, in Gaussian basis sets with density fitting. Elements beyond Kr have scalar-relativistic core potentials, and lighter ones no relativity.", "search": "The learned potential OrbMol-v2 searched each molecule's shapes, conformers and spins. It sought the path from random guesses with the bonds half made, and by drawing the free molecules together, and followed each saddle down on both sides. Isomers of one complex are taken to interconvert freely.", "structures": "The lowest few forms of each molecule and the lowest path's saddles were relaxed in ωB97X-D3(BJ), in def2-TZVP with def2-SVP on C and H. So were that path's intermediates, and the reactants' complex and the deepest one where the potential binds them by over 34 kJ/mol, in one whole spin. That functional also gave the harmonic vibrations (by finite differences), the dipoles, the Mayer bond orders and the Hirshfeld charges, whose free atoms are spherical, spin-restricted Hartree–Fock ones.", "energies": "Single points on those structures in def2-TZVPD, with no counterpoise correction. ωB97M-V is the main method, and each molecule has the spin that is lowest in it. Open shells are unrestricted, and so is a singlet saddle, pair's complex or molecule with a partly filled d shell, where ωB97X-D3(BJ) finds that lower. Those states were tested for stability only in that functional, from which the others start. The d⁰ molecules of Cr, Ru and Os were tested too, unless a doubt says otherwise, but are taken as open shells only where all four functionals prefer that by 8 kJ/mol or more, since exact exchange favours it. Other singlet molecules are restricted and untested. r²SCAN has no exact exchange, and usually puts barriers too low. Spin–orbit coupling is left out, but for the levels of free O, OH and halogen atoms, which are from separate first-order PBE0 runs in our DFT code.", "thermal_terms": "Ideal gases at 1 bar, of rigid rotors with unscaled harmonic vibrations, each in one conformer. The entropy of modes under about 100 cm⁻¹ is damped by Grimme's formula. All the methods share these terms.", "rates": "Transition-state theory from the free reactants over each saddle, with Eckart's tunnelling. That is in series with their meeting, as hard spheres 5 Å across, and with the products' parting, by detailed balance with such a meeting (or for a single product, with its falling apart at kT/h). They're forward rates, in the limit of high pressure, with any complex in a steady state. An error of 10 kJ/mol changes one eightfold at 300 °C. The shared entropies' error can be tenfold too, and isn't in the spread."}, "known_errors": ["Against measurements on small molecules, ωB97M-V missed three of our five marks. Its reaction enthalpies are off by 7 kJ/mol on average (8%) in 27 cases with no transition metal, which passed, and by 20 (24%) in 14 with one, which missed. Its 16 rates of abstraction are off threefold on average, which passed. Its 12 other rates are off twentyfold, and their changes between like cases by 106%, which missed. The worst are its only two of transition metals: Ti(NMe2)4 with NH3 is ten million times too slow, for no known reason, and Fe(CO)4 with H2, which changes spin, 20,000 times too fast. Its 20 activation energies are off by 7 kJ/mol (42%), which missed. In that order CCSD(T), which lacks that Ti case, is off by 6%, 16%, elevenfold, eightfold and 21%. Four more cases have no calculated rate. Nearly all the rates are of silanes and germanes, and none is of Mo, W, Ru, Rh or Ir, nor of an exchange between centres, a silylation, an addition to an oxo or a transfer of O.", "In 47 random cases with a rate, most of them small, a separate search from other random starts gave one over ten times higher in 1 (2%), by 300,000 times, and over ten times lower in 2.", "DFT refines only the potential's lowest saddle for a stage, unless that fails. "], "molecules": {"Sc(Me-amd)3": {"spin": "singlet", "reacting_bonds": ["C–H 1.10 Å, order 0.94"], "charges_e": ["Sc +0.50", "C -0.10"], "dipole_D": 1.21, "symmetry_number": 3}, "H": {"spin": "doublet", "dipole_D": 0.0, "symmetry_number": 1}, "Sc(CH3NC(CH2)NCH3)(Me-amd)2": {"spin": "doublet", "charges_e": ["Sc +0.52"], "dipole_D": 0.16, "symmetry_number": 2}, "H2": {"spin": "singlet", "reacting_bonds": ["H–H 0.76 Å, order 1.00"], "dipole_D": 0.0, "symmetry_number": 2}}, "reaction_enthalpy_at_298_K_kJ_mol": {"ωB97M-V": -25.8, "PW6B95-D3(BJ)": -32.1, "PBE0-D3(BJ)": -25.9, "r²SCAN-D4": -46.3, "range": "20.5 kJ/mol, 63% of their mean size", "signs": "agree"}, "of_which_zero_point_kJ_mol": -11.7, "reaction_entropy_at_298_K_J_mol_K": 35.0, "ωB97M-V_reaction_free_energy_at_1_bar_kJ_mol": {"100 °C": -39.1, "200 °C": -43.1, "300 °C": -47.4, "400 °C": -51.8}, "paths": [{"whole_spin": "doublet", "tries": 224, "path": "The lowest found. A lower one may exist.", "stages": [{"saddle_between": "the reactants' complex and the products' complex, by descents on the potential, whose saddle is like this one", "imaginary_mode_cm-1": "1469i", "enthalpy_over_the_free_reactants_at_298_K_kJ_mol": {"ωB97M-V": 31.2, "PW6B95-D3(BJ)": 20.8, "PBE0-D3(BJ)": 17.4, "r²SCAN-D4": -0.4, "range": "31.6 kJ/mol, 181% of their mean size", "signs": "too near zero to tell"}, "of_which_zero_point_kJ_mol": -5.8, "entropy_at_298_K_J_mol_K": -97.3, "parting": ["C–H 1.34 Å, order 0.49"], "forming": ["H–H 0.95 Å, order 0.51"], "charge_on_the_first_reactants_atoms_e": 0.01, "spin_on_them": 0.57, "structure_Å": "Sc 0.00 0.00 0.00; C -0.64 2.80 1.88; H -1.55 3.42 1.99; H 0.06 3.35 1.24; H -0.17 2.71 2.88; N -0.92 1.51 1.27; C -1.64 0.59 1.90; C -2.27 0.85 3.25; H -3.00 0.07 3.52; H -1.48 0.87 4.02; H -2.76 1.83 3.26; N -1.70 -0.57 1.26; C -2.35 -1.73 1.83; H -3.44 -1.59 1.96; H -1.93 -2.03 2.81; H -2.22 -2.58 1.15; C 2.86 1.47 -1.19; H 3.34 0.81 -1.94; H 2.23 2.18 -1.74; H 3.66 2.05 -0.69; N 2.04 0.74 -0.25; C 2.51 -0.28 0.46; C 3.95 -0.74 0.41; H 4.01 -1.64 -0.22; H 4.62 0.02 -0.01; H 4.30 -1.01 1.41; N 1.60 -0.90 1.20; C 1.91 -2.11 1.93; H 2.63 -1.93 2.75; H 0.99 -2.50 2.38; H 2.34 -2.90 1.29; C -0.27 -3.09 -1.44; H 0.47 -3.48 -0.72; H -0.01 -3.52 -2.43; H -1.25 -3.50 -1.15; N -0.21 -1.65 -1.43; C -1.09 -0.92 -2.12; C -2.15 -1.52 -2.97; H -1.94 -2.52 -3.36; H -2.61 -0.86 -3.71; H -3.16 -1.75 -2.12; N -0.99 0.39 -1.91; C -1.97 1.32 -2.44; H -1.76 2.32 -2.04; H -1.93 1.39 -3.54; H -3.01 1.06 -2.15; H -3.87 -1.91 -1.50"}], "lowest_complexes_found": [{"what": "the reactants' complex", "enthalpy_over_the_free_reactants_at_298_K_kJ_mol": {"ωB97M-V": 0.9, "PW6B95-D3(BJ)": -3.6, "PBE0-D3(BJ)": -4.3, "r²SCAN-D4": -12.6, "range": "13.5 kJ/mol, of values near zero", "signs": "too near zero to tell"}, "entropy_at_298_K_J_mol_K": -62.7, "parting": ["C–H 1.10 Å, order 0.94"], "forming": ["H–H 2.93 Å, order 0.00"], "charge_on_the_first_reactants_atoms_e": -0.02, "spin_on_them": 0.15}]}], "rates": {"°C": [100, 200, 300, 400], "log10_rate_constant_cm3_per_molecule_and_s": {"ωB97M-V": [-15.2, -14.3, -13.7, -13.2], "PW6B95-D3(BJ)": [-13.8, -13.2, -12.7, -12.4], "PBE0-D3(BJ)": [-13.3, -12.8, -12.4, -12.1], "r²SCAN-D4": [-11.2, -11.0, -10.9, -10.8], "range": [4.0, 3.3, 2.8, 2.4]}, "ωB97M-V_log10_chance_per_collision": [-6.5, -5.7, -5.1, -4.6], "ωB97M-V_limited_at_300_°C_by": "a saddle", "ωB97M-V_tunnelling_factor_at_the_highest_saddle": [4.6, 2.5, 1.9, 1.6]}, "run_times": ["search over shapes, conformers and spins, with the learned potential OrbMol-v2, 2 runs (45 to 46 atoms): 242 to 251 s each on 16 vCPUs (AMD EPYC).", "ωB97X-D3(BJ) relaxations and vibrations, and single points in four functionals, in PySCF, 2 runs (45 to 46 atoms): 16,553 to 20,233 s each on 32 vCPUs (AMD EPYC).", "ωB97X-D3(BJ) relaxations and vibrations, and single points in four functionals, in PySCF, 2 runs (1 to 2 atoms): 3 to 8 s each on 4 vCPUs (AMD EPYC).", "search over shapes, conformers and spins, with the learned potential OrbMol-v2 (2 atoms): 12 s on 4 vCPUs (Intel Xeon).", "search for a reaction's path, with the learned potential OrbMol-v2 (47 atoms): 2,725 s on 16 vCPUs (AMD EPYC).", "ωB97X-D3(BJ) saddle search and vibrations, and single points in four functionals, in PySCF (47 atoms): 17,237 s on 32 vCPUs (AMD EPYC).", "ωB97X-D3(BJ) relaxation of a complex, its vibrations, and single points in four functionals, in PySCF (47 atoms): 25,454 s on 32 vCPUs (AMD EPYC).", "search for a reaction's path, with the learned potential OrbMol-v2 (47 atoms): 1,575 s on 32 vCPUs (AMD EPYC)."]}